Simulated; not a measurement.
{"material": "amorphous As₂₈Si₁₆Se₅₆", "family": "chalcogenide glasses", "design": {"Ge": 0, "As": 28, "Sb": 0, "Si": 16, "Ga": 0, "chalcogens": {"Se": 100}}, "nominal_atomic_percent": {"As": 28, "Si": 16, "Se": 56.0}, "method": "One small cell of this glass, which a learned potential quenched from the melt. r²SCAN-D3 in the DFT code relaxed the atoms without spin, in a cell whose volume the potential had set, and HSE06 was run on the result. A gap lies between a cell's highest filled and lowest empty levels at Γ. The gap without tail states leaves about four orbitals per hundred atoms out of each band. The formation energy is from the elements' crystals, with no correction. The quench is many orders of magnitude faster than any real melt's, and the glass has no hydrogen or pores, so a deposited film may be denser or lighter. This composition may crystallise or unmix when it is really melted. In tests r²SCAN-D3 lowered the potential's resting cells by 20 to 75 meV/atom, so the potential's structures are approximate.", "check_against_measurements": "None of these values has been checked against measurements.", "atoms_in_the_cell": {"As": 22, "Se": 44, "Si": 13}, "shows_crystalline_order": false, "formation_energy_ev_per_atom": -0.195, "r2scan_gap_ev": 1.222, "r2scan_gap_without_tail_states_ev": 1.87, "hse06_gap_ev": 1.715, "hse06_gap_without_tail_states_ev": 2.374, "relaxation": {"converged": true, "steps": 22, "energy_change_ev": -2.092, "largest_force_left_ev_per_angstrom": 0.05}, "structure_from_the_learned_potential": {"cubic_cell_side_angstrom": 13.591, "positions_angstrom": {"As": [[12.435, 9.08, 5.778], [5.02, 3.754, 11.725], [1.266, 9.547, 5.447], [1.348, 7.402, 4.183], [8.423, 4.933, 11.162], [13.317, 3.086, 11.814], [5.27, 7.262, 10.514], [10.926, 2.967, 12.451], [9.311, 8.679, 10.87], [2.124, 0.76, 4.806], [8.821, 2.805, 7.273], [1.196, 3.097, 4.695], [13.373, 4.177, 8.722], [9.178, 9.789, 13.109], [7.855, 8.036, 2.881], [13.167, 5.8, 6.726], [1.132, 11.192, 3.543], [6.327, 8.334, 8.501], [7.656, 0.304, 3.625], [7.304, 8.444, 0.449], [2.162, 1.067, 7.274], [8.072, 6.597, 8.1]], "Se": [[2.613, 12.786, 0.626], [6.208, 10.485, 1.244], [7.238, 3.519, 12.63], [12.913, 7.894, 7.86], [12.546, 10.569, 2.77], [1.89, 6.119, 6.15], [11.339, 9.957, 10.295], [12.502, 7.208, 4.214], [6.648, 1.395, 9.151], [13.546, 2.23, 7.255], [0.196, 12.96, 4.949], [9.035, 12.989, 10.784], [7.089, 1.985, 5.536], [4.483, 10.131, 4.728], [7.882, 11.881, 4.912], [5.942, 0.181, 12.593], [2.794, 8.975, 1.517], [3.856, 2.783, 6.957], [11.036, 8.504, 0.353], [12.747, 2.684, 3.488], [3.926, 10.661, 11.77], [10.268, 5.275, 12.65], [9.395, 7.666, 6.343], [5.31, 13.573, 3.213], [13.243, 6.747, 10.953], [3.042, 0.634, 10.631], [5.579, 7.21, 3.047], [0.575, 1.976, 0.157], [10.256, 3.974, 5.672], [2.412, 5.699, 12.779], [10.159, 3.002, 10.108], [3.053, 7.955, 9.713], [11.443, 12.347, 13.481], [7.636, 9.951, 9.706], [2.103, 4.431, 9.26], [5.466, 4.989, 9.669], [4.813, 12.702, 6.956], [2.387, 3.928, 2.695], [6.849, 5.432, 6.332], [10.032, 0.707, 7.339], [12.884, 5.543, 1.145], [12.451, 13.464, 10.115], [8.911, 5.866, 2.962], [0.525, 9.945, 12.624]], "Si": [[2.49, 10.628, 13.542], [4.783, 9.315, 2.603], [12.407, 10.356, 0.505], [5.14, 1.499, 10.895], [0.333, 3.574, 1.776], [0.153, 5.279, 12.648], [3.879, 12.874, 12.302], [11.058, 12.028, 11.232], [10.421, 0.762, 9.576], [8.845, 5.726, 5.248], [5.545, 1.267, 7.133], [1.882, 6.256, 10.619], [5.625, 12.093, 4.9]]}}, "structure_relaxed_by_dft": {"cubic_cell_side_angstrom": 13.591, "positions_angstrom": {"As": [[12.06, 9.073, 5.978], [5.331, 3.954, 11.621], [0.874, 9.745, 5.646], [1.119, 7.587, 4.404], [8.449, 5.788, 11.882], [13.532, 3.159, 12.025], [5.556, 7.167, 10.194], [11.03, 3.134, 12.192], [9.53, 8.818, 10.457], [1.892, 0.543, 4.975], [8.605, 2.766, 7.185], [1.622, 3.083, 4.831], [13.589, 4.288, 9.013], [8.958, 9.535, 12.768], [7.795, 7.712, 2.153], [13.055, 5.753, 6.985], [0.851, 11.23, 3.614], [6.482, 8.292, 8.159], [7.632, 13.551, 4.095], [7.424, 7.648, 13.27], [1.788, 0.812, 7.438], [8.163, 6.521, 7.673]], "Se": [[2.639, 12.866, 0.848], [6.473, 10.364, 1.464], [7.474, 3.755, 12.722], [12.447, 7.833, 8.055], [12.514, 10.216, 2.582], [1.712, 6.221, 6.348], [11.337, 10.359, 10.065], [12.3, 7.263, 4.409], [6.585, 0.982, 9.256], [13.584, 2.442, 7.337], [13.334, 13.196, 4.502], [9.163, 13.474, 10.9], [6.821, 1.757, 5.714], [4.304, 9.79, 4.656], [7.732, 11.498, 5.249], [5.957, 0.467, 12.858], [2.797, 9.0, 1.444], [3.699, 2.34, 7.191], [11.005, 8.636, 0.093], [12.993, 3.336, 3.954], [4.023, 10.904, 11.889], [10.59, 5.399, 12.883], [9.098, 7.562, 5.664], [5.322, 13.336, 3.502], [13.528, 6.76, 11.046], [3.063, 0.892, 10.94], [5.534, 7.027, 2.643], [13.569, 2.041, 0.557], [9.895, 3.744, 5.423], [2.759, 5.805, 12.823], [10.442, 3.315, 9.811], [3.319, 7.99, 9.669], [11.32, 12.419, 13.469], [7.742, 9.978, 9.301], [2.379, 4.473, 9.334], [5.771, 4.858, 9.431], [4.64, 12.264, 7.126], [2.66, 3.599, 2.643], [6.654, 5.283, 6.195], [10.01, 0.795, 7.271], [13.331, 5.768, 1.282], [12.527, 0.076, 9.983], [8.591, 5.355, 2.606], [0.592, 10.181, 12.524]], "Si": [[2.532, 10.731, 0.023], [4.899, 9.215, 2.421], [12.395, 10.468, 0.337], [5.218, 1.631, 11.023], [0.49, 3.717, 2.01], [0.518, 5.365, 12.787], [3.915, 13.071, 12.555], [11.093, 12.329, 11.203], [10.521, 1.063, 9.479], [8.52, 5.505, 4.826], [5.353, 0.828, 7.354], [2.175, 6.317, 10.671], [5.446, 11.659, 5.047]]}}, "run_times": ["a learned potential's quench at 0.5 K/ps in LAMMPS, 4 melts to a run, 4 runs (400 atoms): 5,694 to 7,908 s each on 4 vCPUs (AMD EPYC).", "a learned potential's quench of 6 small cells in LAMMPS (80 atoms): 277 s on 4 vCPUs (AMD EPYC).", "r²SCAN-D3 relaxation, 6 runs (78 to 80 atoms): 200 to 448 s each on 16 vCPUs (AMD EPYC).", "r²SCAN-D3 single point, 6 runs (78 to 80 atoms): 15 to 22 s each on 16 vCPUs (AMD EPYC, Intel Xeon).", "HSE06 single point, 6 runs (78 to 80 atoms): 26 to 45 s each on 16 vCPUs (AMD EPYC)."]}